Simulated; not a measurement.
{"formula": "RbPb2Cl5", "space_group": "P2_1/c", "property": "a calculation that gave no result", "of": "relaxed structure and ground state", "method": {"name": "r²SCAN", "program": "ABINIT 10.8.3", "in_general": "The crystal is relaxed with density functional theory in ABINIT, a plane-wave PAW code, using r²SCAN, a meta-GGA functional, with spin. DFT starts from a learned potential's guess (PET-MAD or PET-OMat) where that lies near the starting structure, and from the starting structure too where the guess goes far. A few collinear magnetic orders are tried wherever a moment survives, and the relaxation keeps the starting symmetry unless such an order lowers it. All this is at 0 K, for perfectly ordered crystals, without zero-point energy, spin–orbit coupling, a Hubbard U or long-range dispersion forces. ABINIT's PAW files are the JTH set, which was made with PBE."}, "notes": ["Its times may leave out other runs that it had begun."], "structure": {"relaxed_in": null, "starting_structure": "a guess, made by putting other elements into another crystal's structure, and relaxing or resizing it with learned potentials", "before_relaxation": {"space_group": "P2_1/c", "cell": {"a": 9.014, "b": 8.106, "c": 12.666, "beta": 90.12}, "sites": [["Rb", "4e", 0.0114, 0.0579, 0.3317], ["Pb", "4e", 0.2475, 0.5637, 0.4949], ["Pb", "4e", 0.4895, 0.0015, 0.6751], ["Cl", "4e", 0.0392, 0.1801, 0.0738], ["Cl", "4e", 0.2688, 0.1462, 0.8108], ["Cl", "4e", 0.2717, 0.6862, 0.7178], ["Cl", "4e", 0.2874, 0.5456, 0.9974], ["Cl", "4e", 0.4582, 0.1634, 0.1008]]}}, "notes_on_the_results": {"notes": ["Our own script stopped ABINIT's run of band energies, because its log had been silent for 30 minutes. But ABINIT logs only the first k-point of such a run, so it was probably still working. That is listed as an error, though the stop was ours."]}, "run_times": {"this_calculation": ["The learned potential PET-MAD, first guess at the structure, which DFT may not use (32 atoms): 14 s on 4 vCPUs (AMD EPYC).", "ABINIT, r²SCAN single point (32 atoms, 8 k-points, spin-polarised, light settings): 24 min on 16 vCPUs (AMD EPYC).", "The learned potential PET-OMat, finite-difference Hessian to precondition DFT's relaxation, 2 runs (32 atoms): 13 to 15 s each on 4 vCPUs (AMD EPYC).", "ABINIT, r²SCAN relaxation, 2 runs (32 atoms): 63 min (24 k-points, 3 steps) and 2.3 h (8 k-points, 7 steps) on 16 vCPUs (AMD EPYC).", "ABINIT, r²SCAN single point with band energies, unfinished, 2 runs (32 atoms): 42 min (12 k-points) and 48 min (24 k-points) on 16 vCPUs (AMD EPYC).", "Together these used 85 vCPU-hours."]}}